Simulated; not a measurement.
{"formula": "Ag2ZnGeSe4", "space_group": "I-4", "property": "phonon spectrum", "method": {"name": "harmonic phonons by finite displacements in r²SCAN", "program": "The DFT code for the forces and phonopy 4.13 for the interpolation, with our own scripts for the force constants and sums", "known_error": "In our tests of r²SCAN on insulators without moments, the highest optical frequency at Γ, without any longitudinal shift, was typically 1.3% from the measured one (91 crystals) and the entropy at 298 K 1.2% (62), with nine in ten within about 6 and 4%, but one soft polar mode was 30% too low."}, "notes": ["The force constants are from frozen waves at 4 distinct wavevectors, on a superlattice that is at least 12 Å across.", "The LO–TO splitting is from Born charges and ε∞ found by perturbation theory with r²SCAN.", "The optical frequencies at Γ are without the shift of the longitudinal modes.", "The sums over the modes are given whether or not the crystal survives to each temperature, and leave out anharmonicity and thermal expansion.", "An instability between the calculated wavevectors could be missed, as could a weak one to a uniform strain.", "The Debye temperature is that of a Debye spectrum with the same mean frequency, and can lie far from the usual one, which rests on the sound waves.", "The dispersion's lines are in the reciprocal axes of the conventional cell, and run from Γ up to the wave that doubles the primitive cell. A point with * is interpolated, which is least sure for the lowest branches, and can make a real mode imaginary. At ζ = 0 the longitudinal modes have their shift for that direction.", "Wavevectors q are in the reciprocal axes of the conventional cell.", "The remaining notes are on the crystal's structure and ground state.", "r²SCAN puts Cu's and Ag's filled d levels too high, so such a compound's gap is typically 0.6 to 1.1 eV too narrow, and can close."], "structure": {"cell": {"a": 6.005, "c": 11.012}, "sites": [["Ag", "2a", 0, 0, 0], ["Ag", "2c", 0, 0.5, 0.25], ["Zn", "2b", 0, 0, 0.5], ["Ge", "2d", 0, 0.5, 0.75], ["Se", "8g", 0.2171, 0.2576, 0.6261]], "relaxed_in": "r²SCAN", "starting_structure": "a guess, made by putting other elements into another crystal's structure, and relaxing or resizing it with learned potentials"}, "values": {"has_imaginary_modes": false, "highest_frequency_cm-1": 274, "optical_frequencies_at_gamma_cm-1": [21, 21, 50, 57, 79, 79, 123, 123, 140, 151, 152, 155, 155, 166, 202, 206, 206, 209, 258, 260, 260], "highest_longitudinal_frequency_at_gamma_cm-1": 273, "frequencies_at_zone_boundary_cm-1": {"q = (0, 0, 1)": [24, 24, 39, 44, 44, 48, 67, 67, 104, 104, 128, 128, 146, 151, 151, 154, 181, 189, 209, 209, 216, 267, 267, 274], "q = (1/2, 0, 1/2)": [27, 32, 39, 44, 52, 62, 70, 75, 99, 106, 112, 128, 140, 151, 156, 161, 173, 194, 205, 212, 216, 257, 265, 273], "q = (1/2, 1/2, 0)": [30, 31, 36, 38, 43, 45, 68, 71, 108, 109, 128, 136, 144, 147, 149, 155, 184, 188, 206, 208, 216, 264, 265, 269]}, "dispersion_cm-1": {"(ζ, 0, 0)": {"ζ = 0": [0, 0, 0, 21, 21, 50, 57, 79, 79, 123, 127, 140, 151, 152, 155, 156, 166, 202, 206, 209, 214, 258, 260, 273], "ζ = 1/4*": [19, 26, 27, 32, 46, 54, 60, 76, 78, 116, 122, 139, 145, 150, 157, 161, 168, 197, 206, 211, 215, 258, 262, 273], "ζ = 1/2*": [32, 34, 37, 42, 54, 62, 66, 76, 92, 108, 114, 130, 139, 150, 157, 161, 174, 193, 206, 212, 215, 258, 265, 272], "ζ = 3/4*": [29, 33, 40, 41, 49, 52, 67, 72, 105, 109, 119, 123, 142, 149, 154, 158, 179, 189, 208, 211, 215, 264, 268, 271], "ζ = 1": [24, 24, 39, 44, 44, 48, 67, 67, 104, 104, 128, 128, 146, 151, 151, 154, 181, 189, 209, 209, 216, 267, 267, 274]}, "(ζ, ζ, 0)": {"ζ = 0": [0, 0, 0, 21, 21, 50, 57, 79, 79, 123, 127, 140, 151, 152, 155, 156, 166, 202, 206, 209, 214, 258, 260, 273], "ζ = 1/8*": [14, 18, 26, 27, 35, 51, 58, 77, 78, 120, 123, 140, 148, 149, 156, 160, 167, 199, 208, 208, 215, 258, 261, 272], "ζ = 1/4*": [22, 30, 33, 35, 52, 58, 66, 72, 78, 111, 123, 138, 145, 147, 155, 163, 170, 195, 207, 210, 215, 259, 264, 270], "ζ = 3/8*": [29, 33, 34, 38, 49, 51, 67, 72, 96, 111, 125, 136, 143, 146, 153, 159, 177, 192, 206, 209, 215, 262, 266, 269], "ζ = 1/2": [30, 31, 36, 38, 43, 45, 68, 71, 108, 109, 128, 136, 144, 147, 149, 155, 184, 188, 206, 208, 216, 264, 265, 269]}, "(0, 0, ζ)": {"ζ = 0": [0, 0, 0, 21, 21, 50, 57, 79, 79, 123, 123, 147, 151, 154, 155, 155, 166, 202, 206, 206, 213, 260, 260, 272], "ζ = 1/4*": [9, 9, 24, 24, 26, 49, 57, 77, 77, 124, 124, 144, 150, 154, 154, 154, 168, 199, 207, 207, 214, 261, 261, 272], "ζ = 1/2*": [17, 17, 31, 31, 41, 48, 64, 74, 74, 126, 126, 135, 148, 153, 153, 154, 172, 195, 208, 208, 216, 263, 263, 273], "ζ = 3/4*": [22, 22, 39, 39, 41, 48, 70, 70, 83, 121, 127, 127, 147, 152, 152, 154, 178, 191, 209, 209, 216, 266, 266, 274], "ζ = 1": [24, 24, 39, 44, 44, 48, 67, 67, 104, 104, 128, 128, 146, 151, 151, 154, 181, 189, 209, 209, 216, 267, 267, 274]}}, "density_of_states": {"bin_width_cm-1": 20, "percent_of_modes": [1, 14, 11, 9, 2, 7, 7, 15, 5, 5, 13, 0, 2, 11]}, "mean_frequency_cm-1": 135, "mean_frequency_by_element_cm-1": {"Ag": 72, "Zn": 140, "Ge": 195, "Se": 150}, "debye_temperature_of_the_mean_frequency_K": 258, "widest_gap_cm-1": 41, "branch_groups": [{"branches": 21, "range_cm-1": [0, 216], "kinetic_energy_percent": {"Se": 51, "Ag": 29, "Zn": 14}}, {"branches": 3, "range_cm-1": [257, 274], "kinetic_energy_percent": {"Ge": 60, "Se": 40}}], "zero_point_energy_meV_per_atom": 25.0, "vibrational_free_energy_meV_per_atom": {"50 K": 23, "100 K": 16, "200 K": -10, "298 K": -48, "600 K": -208, "1000 K": -480}, "vibrational_entropy_J_per_K_mol_atoms": {"50 K": 8.2, "100 K": 18.1, "200 K": 32.4, "298 K": 41.7, "600 K": 58.7, "1000 K": 71.4}, "isochoric_heat_capacity_J_per_K_mol_atoms": {"50 K": 10.6, "100 K": 17.9, "200 K": 22.6, "298 K": 23.8, "600 K": 24.7, "1000 K": 24.8}, "isochoric_specific_heat_at_298_K_J_per_g_K": 0.285, "mean_on_site_force_constant_N_per_m": {"Ag": 46, "Zn": 92, "Ge": 197, "Se": 125}, "rms_displacement_along_one_axis_at_298_K_Å": {"Ag": 0.191, "Zn": 0.139, "Ge": 0.109, "Se": 0.131}, "rms_displacement_along_one_axis_at_0_K_Å": {"Ag": 0.056, "Zn": 0.052, "Ge": 0.042, "Se": 0.046}, "rms_displacement_by_axis_at_298_K_Å": {"Ag": {"c": 0.191, "perpendicular to c": 0.191}, "Zn": {"c": 0.138, "perpendicular to c": 0.139}, "Ge": {"c": 0.111, "perpendicular to c": 0.108}, "Se": {"c": 0.143, "perpendicular to c": 0.125}}}, "ground_state": {"method": "r²SCAN", "program": "dft", "energy_above_hull_meV_per_atom": 0, "magnetic_order": "none"}, "notes_on_the_results": {"notes": ["The zone's boundary is listed only where a wave doubles the cell. The softest mode there has 68% of its kinetic energy on Ag and 31% on Se, and moves the atoms mostly perpendicular to c. Ag moves furthest."]}, "run_times": {"this_property": ["r²SCAN single point (8 atoms, 256 k-points): 29 s on 4 vCPUs (AMD EPYC).", "r²SCAN single point, 58 runs: from 14 s (8 atoms, 256 k-points) to 62 s (16 atoms, 128 k-points) on 16 vCPUs (AMD EPYC), summing to 34 min.", "r²SCAN DFPT permittivity and Born charges with their ground state (8 atoms, 200 k-points, further k-points of its own for the field's response): 61 s on 16 vCPUs (AMD EPYC).", "phonopy, phonon spectrum and thermal properties from given force constants (8 atoms): 2 s on 4 vCPUs (AMD EPYC).", "phonopy, phonon density of states from given force constants (8 atoms): 1 s on 4 vCPUs (AMD EPYC).", "phonopy, phonon dispersion from given force constants (8 atoms): 2 s on 4 vCPUs (AMD EPYC).", "Together these used 9.5 vCPU-hours."]}}